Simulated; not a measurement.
{"series": "Local modes of Cl_C–Mg_Si in 4H-SiC, by charge", "what_changes": "the charge", "about": "These values are gathered from the members' own records, and the series may have further members that aren't given here. A pair of members is compared in the methods that have both. The methods disagree on it if two put it in opposite orders, each by more than any stated margin, and it's otherwise too close to tell if one is within that margin. Signs are counted likewise. A percentage is null where the mean size is within the margin. Agreement between methods doesn't show that they're right.", "quantities": [{"quantity": "the harmonic wavenumber of the highest local vibrational mode of the defect's light atoms and their neighbours, in cm⁻¹", "methods_and_checks": ["Plane-wave PAW DFT in VASP, by finite displacements, in cells of 64 to 224 sites. Each method relaxes the defect itself, on one fixed lattice. A mode counts as local only outside the host's phonon bands, so a defect with none may still vibrate faster than one whose mode lies in a gap between them. Another method's value is for the mode that is highest in r²SCAN, though it may not be that method's own highest. It's r²SCAN's value times their ratio, which may be from a smaller cell or fewer k-points. A small v is a vacancy. For modes of heavier atoms, r²SCAN passed a check against 45 measured lines in semiconductors, with none in an oxide. It found no mode for one. Its harmonic values of the rest were 2.0% off on average and 9% at worst, and its changes between defects in one host were 8% off, with the right sign in 269 of the 270 that were over 3%. HSE06 was about 2% off, and PBEsol and RPBE 3 to 4% too low."], "members": [{"member": "-1", "note": "In r²SCAN it lies 1% above the host's phonon bands, but so near them that the longest longitudinal optical waves, which the cell lacks, may reach it. It's mostly a motion of the atoms about the light ones.", "r²SCAN": 966.0, "HSE06": 972.0, "PBEsol": 950.0, "RPBE": 955.0}, {"member": "0", "note": "In r²SCAN it lies 1% above the host's phonon bands, but so near them that the longest longitudinal optical waves, which the cell lacks, may reach it. It's mostly a motion of the atoms about the light ones.", "r²SCAN": 970.0, "HSE06": 977.0, "RPBE": 959.0}, {"member": "+1", "note": "In r²SCAN it lies 1% above the host's phonon bands, but so near them that the longest longitudinal optical waves, which the cell lacks, may reach it. It's mostly a motion of the atoms about the light ones. Its form may be metastable in r²SCAN.", "r²SCAN": 969.0, "HSE06": 976.0, "PBEsol": 953.0, "RPBE": 959.0}], "agreement": {"margin": 10.0, "all methods": {"on_each_member's_sign": {"agree": 3, "disagree": 0}, "on_each_pair's_order": {"agree": 0, "disagree": 0, "too_close_to_tell": 3}}, "HSE06 against r²SCAN": {"on_each_member's_sign": {"agree": 3, "disagree": 0}, "on_each_pair's_order": {"agree": 0, "disagree": 0, "too_close_to_tell": 3}, "mean_difference": 6.67, "mean_absolute_difference_as_percent_of_the_mean_size": 0.7, "mean_absolute_difference_in_changes_between_members_as_percent_of_their_mean_size": null}, "RPBE against r²SCAN": {"on_each_member's_sign": {"agree": 3, "disagree": 0}, "on_each_pair's_order": {"agree": 0, "disagree": 0, "too_close_to_tell": 3}, "mean_difference": -10.7, "mean_absolute_difference_as_percent_of_the_mean_size": 1.1, "mean_absolute_difference_in_changes_between_members_as_percent_of_their_mean_size": null}, "PBEsol against r²SCAN": {"on_each_member's_sign": {"agree": 2, "disagree": 0}, "on_each_pair's_order": {"agree": 0, "disagree": 0, "too_close_to_tell": 1}, "mean_difference": -16.0, "mean_absolute_difference_as_percent_of_the_mean_size": 1.7, "mean_absolute_difference_in_changes_between_members_as_percent_of_their_mean_size": null}}}]}